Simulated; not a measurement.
{"formula": "La6CoGe2S14", "space_group": "P3", "property": "orbital make-up of the electronic states", "method": {"name": "r²SCAN, with Löwdin's projections of the states", "program": "our DFT code", "known_error": "In our tests on 61 crystals, our DFT code and VASP agreed within 0.05 eV on a centre and 1 point on a share nine times in ten, but another choice of orbitals often changes a share by 10 to 60% of itself, and typically moves a centre by 0.1 eV, or by 0.3 for an early metal's d and 0.7 for a metal's p."}, "notes": ["Our DFT code projects the states on free atoms' orbitals, made orthogonal by Löwdin's method, and our own script averages over energy, so counts and shares are approximate.", "A shell's centre is the mean energy of the middle 80% of its filled states, over all its element's atoms, and its marks are the means around their 10% and 90% points. Its count includes its share of the bonds, so a formally empty shell has one too.", "Energies are from the valence-band top, and states are counted down to −12 eV, or −17 for La 5d, Ge 4s, Ge 4p and S 3p. A shell may have gaps between its marks, so its centre is a mean and needn't be a level. Weight in a distant band can pull a mark far out, and the centre too.", "The shares of the highest filled and the lowest empty state are means over any states that are degenerate with them. Those within 0.3 eV can differ, since a flatter band nearby can outweigh that state.", "The rest of the states lies in shells that aren't named, such as most elements' outer s, or in no orbital, as between the atoms. Most metals' empty p shells aren't projected on, so their neighbours' counts and shares take in part of that weight.", "The d shell of La is wide enough to take in part of the neighbours' states, so its weight in the filled states can be too high.", "The f shell of La is empty in the free atom, so its count is mixed in from other states, and its weight in the filled states depends much on the projection.", "The remaining notes are on the crystal's structure and ground state.", "r²SCAN can choose the wrong magnetic order, or give one to a crystal that really has none."], "caution": "The crystal's structure or ground state is in some doubt; see the notes after the results.", "structure": {"cell": {"a": 10.347, "c": 5.85}, "sites": [["La", "3d", 0.1266, 0.3549, 0], ["La", "3d", 0.3555, 0.2302, 0.4986], ["Co", "1a", 0, 0, 0.7328], ["Ge", "1b", "1/3", "2/3", 0.5854], ["Ge", "1c", "2/3", "1/3", 0.0792], ["S", "1b", "1/3", "2/3", 0.2129], ["S", "1c", "2/3", "1/3", 0.7071], ["S", "3d", 0.0836, 0.2401, 0.4997], ["S", "3d", 0.1073, 0.5849, 0.7324], ["S", "3d", 0.2396, 0.1533, 0.9664], ["S", "3d", 0.5206, 0.1076, 0.2272]], "relaxed_in": "r²SCAN", "starting_structure": "a guess, made by putting other elements into another crystal's structure, and relaxing or resizing it with learned potentials"}, "values": {"filled_shells": {"La 5d": {"electrons_per_atom": 1.7, "centre_eV": null, "lower_mark_eV": null, "upper_mark_eV": -1.2}, "La 4f": {"electrons_per_atom": 0.2, "centre_eV": -1.57, "lower_mark_eV": -4.1, "upper_mark_eV": -0.5}, "Co 3d": {"electrons_per_atom": 7.4, "centre_eV": -2.37, "lower_mark_eV": -4.0, "upper_mark_eV": -0.2}, "Ge 4s": {"electrons_per_atom": 1.2, "centre_eV": -10.18, "lower_mark_eV": -14.0, "upper_mark_eV": -6.8}, "Ge 4p": {"electrons_per_atom": 2.2, "centre_eV": null, "lower_mark_eV": null, "upper_mark_eV": -3.0}, "S 3p": {"electrons_per_atom": 4.7, "centre_eV": -2.23, "lower_mark_eV": -4.6, "upper_mark_eV": -0.8}}, "shares_within_0.3_eV_of_the_valence_band_top_percent": {"S 3p": 60, "Co 3d": 32, "La 5d": 3, "La 4f": 2, "the rest": 2}, "shares_within_0.3_eV_of_the_conduction_band_bottom_percent": {"Co 3d": 90, "S 3p": 4, "La 5d": 3, "La 4f": 1, "the rest": 2}, "shares_of_the_highest_filled_state_percent": {"S 3p": 78, "Co 3d": 13, "La 5d": 4, "La 4f": 1, "the rest": 3}, "shares_of_the_lowest_empty_state_percent": {"Co 3d": 89, "La 5d": 4, "S 3p": 3, "La 4f": 1, "the rest": 3}, "other_spins_edge_below_the_valence_band_top_eV": 0.03, "other_spins_edge_above_the_conduction_band_bottom_eV": 0.81, "top_and_bottom_have_opposite_spins": true}, "ground_state": {"method": "r²SCAN", "program": "our DFT code", "energy_above_hull_meV_per_atom": 0, "magnetic_order": "ferromagnetic", "kind_of_order_is_decided_in_this_method": false}, "notes_on_the_results": {"notes": ["Part of La 5d lies far down, among the s bands, which pull its lower mark down to −11.9 eV, and can pull its centre too, which comes out at −3.59 eV, so neither is given as a value.", "Part of Ge 4p lies far down, among the s bands, which pull its lower mark down to −12.5 eV, and can pull its centre too, which comes out at −6.62 eV, so neither is given as a value.", "The remaining notes are on the crystal's structure and ground state.", "The magnetic order is undecided, since the lowest states are too close to rank with confidence.", "Without a U, the gap in r²SCAN of a compound with moments on an open d shell can be several times too narrow."]}, "run_times": {"this_property": ["Our DFT code, r²SCAN single point with density of states (23 atoms, 45 k-points, 490-point k-mesh for the density of states, spin-polarised): 3.5 min on 16 vCPUs (AMD EPYC)."]}}